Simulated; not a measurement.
{"material": "Fm-3m Pd(111) on C2/c CaGa₄O₇(100)", "family": "metals on semiconductors and insulators", "design": {"substrate": "CaGa4O7", "film": "Pd", "fit": 1}, "method": "One abrupt interface between two stoichiometric slabs in vacuum, at 0 K, with the film strained to the substrate. Indices are on the axes of each space group's standard setting. Each crystal was relaxed beforehand in r²SCAN+rVV10 in VASP. The learned potential PET-MAD ranked its faces and endings, and with D3 chose the arrangement, and but for magnetic metals and some other magnets set the film's thinning and inner displacements and each slab's far face, which DFT holds as they are. r²SCAN+rVV10 in our DFT code (PAW, 480 eV, dipole correction) relaxed up to 6 Å on each side of the interface, and the same atoms of each slab alone, for up to three pairs of endings. The values are those of the pair with the highest work of separation less the cost of its two cuts, which is the potential's less what the bare slabs gain in DFT. Band edges are those of the unstrained bulk crystals in HSE06, plus any spin–orbit shift from r²SCAN in VASP, lined up by the atoms' potentials in each slab's middle, and followed to the interface along any field there.", "check_against_measurements": {"summary": "The barriers were compared with published measurements on 249 pairs, whatever face was measured and with a pair's two barriers related by its measured gap, and were 0.45 eV off for electrons and 0.53 for holes (root mean square), with the largest misses on wide gaps. Their differences between two substrates under one metal beat predicting none, though for electrons only narrowly without the gaps of over 5 eV, but those between two metals on one substrate didn't: they were 0.44 eV off against 0.38, though 70% of those measured at 0.2 eV or more had the right sign. The works were compared with those of 62 pairs, mostly from liquid drops on ceramics or glass and then raised by 28% (the median by which the solid metals' calculated surface energies exceed their liquids' measured surface tensions), and were 0.76 J/m² too high on average, most of all on nitrides, SiC and diamond, and their differences were worse than predicting none (1.04 against 0.54 J/m²). The dipole is unchecked. Where two metals' barriers were calculated to differ by 0.65 eV or more, the measured difference was typically a third of that, so a ranking of metals is the calculation's, and may not hold in real contacts. The 25 electron barriers that were calculated at 0.6 eV or less, with 1.5 eV or more for holes, were 0.5 eV too low on average. About a fifth of the library was added after this comparison: most of its magnets, ordered alloys and semimetals, every crystal of over 24 atoms, and those with Pr, Nd or a noble gas. Eleven electron barriers with those metals, seven of them Cr's, were then 0.77 eV off, or 0.43 without Cr on BN, which was 2.2 eV too low. Three more were stopped unfinished.", "properties": {"electron barrier": {"bar": "missed, with an error in a change of substrate of 0.63 eV, against a bar of 0.40 and 1.31 for predicting no change", "least_change_taken_as_resolved": "0.65 eV"}, "hole barrier": {"bar": "missed, with an error in a change of substrate of 0.80 eV, against a bar of 0.40 and 1.71 for predicting no change", "least_change_taken_as_resolved": "0.8 eV"}}, "failed": {"a barrier's change between two metals on one substrate": "an error of 0.44 eV, against a bar of 0.40 and 0.38 for predicting no change", "work of separation": "an error in a change of 1.04 J/m², against a bar of 0.45 and 0.54 for predicting no change"}}, "known_limit": "Against measurements of liquid metals on crystals with a gap, this method's works of separation did worse than predicting no change. They are those of ideal, clean faces, and can be many times the measured ones, above all on diamond, SiC and nitrides.", "warnings": ["Nothing tests how far the two crystals would react in time, or whether this interface could be grown. Other faces, endings or oxygen contents can give very different values."], "caution": "Some of these results are doubtful; see the notes after them.", "substrate": {"formula": "CaGa4O7", "space_group": "C2/c", "lattice_lengths_A": [13.099, 9.117, 5.619], "face": "(100)", "cells_in_the_ending": 1, "outer_planes_before_relaxing": "O₂, Ga₂ at 0.4 Å, Ga₂O₄ at 1.0 Å, Ca₂O₂ at 2.4 Å", "on_the_relaxed_bare_face": "each element's outermost atom lies at a depth of 0.0 Å for O, 0.7 Å for Ga and 2.3 Å for Ca", "hse06_gap_eV": 4.48, "r2scan_rvv10_gap_without_spin_orbit_coupling_eV": 3.27, "spin_orbit_coupling_included": true, "bare_ionisation_energy_eV": 8.28, "bare_electron_affinity_eV": 3.8}, "film": {"formula": "Pd", "space_group": "Fm-3m", "lattice_lengths_A": [3.897, 3.897, 3.897], "face": "(111)", "cells_in_the_ending": 1, "outer_planes_before_relaxing": "Pd, Pd at 2.3 Å", "note": "The lattice lengths are the unstrained crystal's, and the bare levels the strained film's.", "bare_work_function_eV": 5.37}, "fit": "8 cells of Pd(111) on 1 of CaGa₄O₇(100), with [10-1] along [001], in 51.2 Å² and 120 atoms; the film is strained by +1.9% and −4.5% in the plane and +1.5% along its normal", "values": {"electron_barrier_eV": 2.03, "hole_barrier_eV": 2.45, "work_of_separation_J_per_m2": 1.8, "shortest_distance_across_A": 2.06, "interface_dipole_eV": -0.46}, "standard_errors": {}, "definitions": {"electron_barrier_eV": "The substrate's conduction edge less the Fermi level.", "hole_barrier_eV": "The Fermi level less the substrate's valence edge.", "work_of_separation_J_per_m2": "The energy to part the interface into two relaxed slabs, with the film still strained.", "shortest_distance_across_A": "The shortest distance between an atom of the substrate and one of the film.", "interface_dipole_eV": "How far joining raises the film's levels against the substrate's, from where a common vacuum level puts them."}, "search": ["the learned potential PET-MAD, with D3's dispersion, relaxed 32 placings of 3 pairs of endings, and has a work of separation of 1.92 J/m² for this one", "CaGa₄O₇ ends, before relaxing and in one cell of its face, in O₂, Ga₂ at 0.4 Å, Ga₂O₄ at 1.0 Å, Ca₂O₂ at 2.4 Å"], "other_endings": ["in the same DFT with CaGa₄O₇ ending in CaO, Ga₂O₄ at 1.5 Å, Ga₂ at 2.0 Å, O₂ at 2.4 Å (the cut goes through a plane of Ca₂O₂, and leaves it partly filled, with CaO), which ranks 0.62 J/m² behind: electron barrier 1.24 eV, hole barrier 3.24 eV, dipole +1.29 eV and work of separation 1.03 J/m², with a bare ionisation energy of 7.33 eV for CaGa₄O₇ and Pd–O nearest across (its joined cell's furthest atom, of Ca, moved 1.42 Å; less sure, for a rearranged joined cell)", "in the same DFT with CaGa₄O₇ ending in Ca₂O₂, Ga₂O₄ at 1.5 Å, Ga₂ at 2.0 Å, O₂ at 2.4 Å, which ranks 0.68 J/m² behind: electron barrier 1.64 eV, hole barrier 2.85 eV, dipole +1.99 eV and work of separation 1.16 J/m², with a bare ionisation energy of 6.22 eV for CaGa₄O₇ and Pd–O nearest across (its joined cell's furthest atom, of Ca, moved 0.80 Å)"], "bonding": "shortest distance across 2.06 Å (Pd–O, the film's atom first); contacts within 1.17 times their covalent radii and 0.7 Å of both atoms' shortest: Pd–O 3.9 per nm² at 2.06 Å, Pd–Ga 11.7 per nm² at 2.61–2.78 Å", "structure": {"cell_A": [[5.619, 0.0, 0.0], [0.0, 9.117, 0.0], [0.0, 0.0, 44.8]], "symbols": "O O Ga Ga Ga Ga O O O O Ca Ca O O O O O O Ga Ga Ga Ga O O O O Ga Ga Ga Ga O O O O Ca Ca O O O O O O Ga Ga Ga Ga O O O O Ga Ga Ga Ga O O O O Ca Ca O O O O O O Ga Ga Ga Ga O O Pd Pd Pd Pd Pd Pd Pd Pd Pd Pd Pd Pd Pd Pd Pd Pd Pd Pd Pd Pd Pd Pd Pd Pd Pd Pd Pd Pd Pd Pd Pd Pd Pd Pd Pd Pd Pd Pd Pd Pd Pd Pd Pd Pd Pd Pd Pd Pd", "substrate_atoms": 72, "positions_from_the_learned_potential_A": [[2.09, 5.29, 7.08], [4.9, 3.83, 7.08], [0.72, 8.23, 7.77], [3.53, 0.88, 7.78], [0.45, 5.01, 7.75], [3.26, 4.1, 7.75], [2.48, 8.51, 7.9], [5.29, 0.6, 7.89], [5.39, 6.77, 7.95], [2.58, 2.34, 7.95], [0.81, 2.08, 9.41], [3.62, 7.04, 9.42], [0.5, 4.29, 9.51], [3.31, 4.82, 9.51], [4.61, 2.23, 10.78], [1.8, 6.89, 10.78], [2.04, 0.62, 10.79], [4.85, 8.5, 10.79], [4.15, 3.98, 10.89], [1.34, 5.13, 10.89], [3.77, 0.75, 11.42], [0.96, 8.36, 11.42], [2.46, 3.98, 11.84], [5.26, 5.14, 11.84], [3.73, 0.58, 13.29], [0.93, 8.54, 13.29], [2.35, 3.78, 13.7], [5.16, 5.34, 13.7], [2.08, 0.57, 14.2], [4.89, 8.54, 14.2], [4.07, 3.96, 14.29], [1.26, 5.16, 14.29], [1.49, 2.28, 14.29], [4.3, 6.84, 14.29], [2.53, 6.43, 15.73], [5.34, 2.69, 15.73], [2.53, 8.78, 15.73], [5.34, 0.34, 15.73], [0.76, 6.84, 17.17], [3.57, 2.28, 17.17], [3.8, 5.16, 17.17], [0.99, 3.96, 17.17], [0.17, 8.54, 17.26], [2.98, 0.57, 17.26], [5.53, 5.34, 17.76], [2.72, 3.78, 17.76], [4.14, 8.54, 18.16], [1.33, 0.58, 18.16], [5.4, 5.13, 19.61], [2.59, 3.99, 19.61], [4.06, 8.33, 20.04], [1.25, 0.78, 20.04], [3.75, 5.13, 20.52], [0.94, 3.99, 20.52], [0.16, 8.53, 20.62], [2.97, 0.59, 20.62], [3.2, 6.84, 20.62], [0.39, 2.28, 20.62], [4.27, 1.82, 22.09], [1.45, 7.29, 22.09], [4.3, 4.2, 22.01], [1.5, 4.92, 22.01], [2.46, 2.27, 23.45], [5.27, 6.83, 23.47], [5.6, 0.54, 23.54], [2.78, 8.57, 23.55], [1.85, 3.98, 23.55], [4.66, 5.13, 23.55], [1.68, 0.8, 24.23], [4.49, 8.32, 24.23], [0.22, 4.01, 24.44], [3.03, 5.1, 24.45], [1.79, 7.77, 37.72], [0.38, 7.14, 35.44], [4.59, 6.5, 33.19], [1.78, 8.13, 30.93], [0.38, 7.47, 28.67], [0.38, 9.06, 26.39], [0.38, 5.49, 37.72], [4.59, 4.86, 35.44], [3.19, 4.22, 33.19], [0.38, 5.85, 30.94], [4.6, 5.19, 28.69], [4.6, 6.79, 26.41], [4.6, 7.77, 37.72], [3.19, 7.14, 35.44], [1.78, 6.5, 33.19], [4.59, 8.13, 30.92], [3.18, 7.46, 28.67], [3.18, 9.07, 26.39], [3.19, 5.49, 37.72], [1.78, 4.86, 35.44], [0.38, 4.22, 33.19], [3.18, 5.85, 30.94], [1.76, 5.19, 28.68], [1.77, 6.8, 26.38], [1.79, 3.21, 37.72], [0.38, 2.58, 35.44], [4.59, 1.94, 33.19], [1.78, 3.57, 30.93], [0.37, 2.9, 28.69], [0.37, 4.49, 26.44], [0.38, 0.93, 37.72], [4.59, 0.3, 35.44], [3.19, 8.78, 33.19], [0.37, 1.29, 30.94], [4.58, 0.63, 28.67], [4.58, 2.21, 26.38], [4.6, 3.21, 37.72], [3.19, 2.58, 35.44], [1.78, 1.94, 33.19], [4.59, 3.57, 30.94], [3.19, 2.92, 28.66], [3.18, 4.51, 26.43], [3.19, 0.93, 37.72], [1.78, 0.3, 35.44], [0.38, 8.78, 33.19], [3.18, 1.29, 30.94], [1.78, 0.63, 28.68], [1.78, 2.22, 26.41]], "relaxed_positions_A": [[2.09, 5.29, 7.08], [4.9, 3.83, 7.08], [0.72, 8.23, 7.77], [3.53, 0.88, 7.78], [0.45, 5.01, 7.75], [3.26, 4.1, 7.75], [2.48, 8.51, 7.9], [5.29, 0.6, 7.89], [5.39, 6.77, 7.95], [2.58, 2.34, 7.95], [0.81, 2.08, 9.41], [3.62, 7.04, 9.42], [0.5, 4.29, 9.51], [3.31, 4.82, 9.51], [4.61, 2.23, 10.78], [1.8, 6.89, 10.78], [2.04, 0.62, 10.79], [4.85, 8.5, 10.79], [4.15, 3.98, 10.89], [1.34, 5.13, 10.89], [3.77, 0.75, 11.42], [0.96, 8.36, 11.42], [2.46, 3.98, 11.84], [5.26, 5.14, 11.84], [3.73, 0.58, 13.29], [0.93, 8.54, 13.29], [2.35, 3.78, 13.7], [5.16, 5.34, 13.7], [2.08, 0.57, 14.2], [4.89, 8.54, 14.2], [4.07, 3.96, 14.29], [1.26, 5.16, 14.29], [1.49, 2.28, 14.29], [4.3, 6.84, 14.29], [2.53, 6.43, 15.73], [5.34, 2.69, 15.73], [2.53, 8.78, 15.73], [5.34, 0.34, 15.73], [0.76, 6.84, 17.17], [3.57, 2.28, 17.17], [3.8, 5.16, 17.17], [0.99, 3.96, 17.17], [0.17, 8.54, 17.26], [2.98, 0.57, 17.26], [5.53, 5.34, 17.76], [2.72, 3.78, 17.76], [4.14, 8.54, 18.16], [1.33, 0.58, 18.16], [5.41, 5.13, 19.61], [2.6, 3.98, 19.61], [4.05, 8.33, 20.03], [1.24, 0.79, 20.03], [3.76, 5.12, 20.52], [0.95, 3.99, 20.51], [0.14, 8.54, 20.63], [2.95, 0.57, 20.63], [3.2, 6.83, 20.63], [0.39, 2.28, 20.62], [4.26, 1.82, 22.07], [1.45, 7.29, 22.07], [4.26, 4.19, 22.01], [1.46, 4.93, 22.01], [2.44, 2.26, 23.42], [5.24, 6.84, 23.43], [5.56, 0.55, 23.54], [2.75, 8.55, 23.56], [1.86, 3.98, 23.52], [4.67, 5.13, 23.53], [1.66, 0.8, 24.22], [4.47, 8.31, 24.23], [0.23, 4.02, 24.44], [3.04, 5.08, 24.45], [1.79, 7.76, 37.74], [0.38, 7.13, 35.46], [4.59, 6.49, 33.21], [1.78, 8.12, 30.94], [0.38, 7.47, 28.68], [0.38, 9.08, 26.39], [0.38, 5.48, 37.74], [4.59, 4.85, 35.46], [3.19, 4.21, 33.21], [0.38, 5.84, 30.95], [4.6, 5.19, 28.69], [4.6, 6.82, 26.41], [4.6, 7.76, 37.74], [3.19, 7.13, 35.46], [1.78, 6.49, 33.21], [4.59, 8.12, 30.94], [3.18, 7.46, 28.68], [3.19, 9.08, 26.39], [3.19, 5.48, 37.74], [1.78, 4.85, 35.46], [0.38, 4.21, 33.21], [3.18, 5.84, 30.95], [1.76, 5.19, 28.68], [1.77, 6.82, 26.38], [1.79, 3.2, 37.74], [0.38, 2.57, 35.46], [4.59, 1.93, 33.21], [1.78, 3.56, 30.93], [0.37, 2.89, 28.7], [0.37, 4.5, 26.44], [0.38, 0.92, 37.74], [4.59, 0.29, 35.46], [3.19, 8.77, 33.21], [0.37, 1.28, 30.96], [4.58, 0.62, 28.68], [4.59, 2.22, 26.38], [4.6, 3.2, 37.74], [3.19, 2.57, 35.46], [1.78, 1.93, 33.21], [4.59, 3.56, 30.95], [3.2, 2.92, 28.66], [3.18, 4.54, 26.44], [3.19, 0.92, 37.74], [1.78, 0.29, 35.46], [0.38, 8.77, 33.21], [3.18, 1.29, 30.95], [1.78, 0.63, 28.68], [1.79, 2.22, 26.4]], "largest_force_eV_per_A": 0.069}, "notes_on_the_results": {"warnings": ["The slab of CaGa₄O₇ carries a field, by which its levels are put 0.20 eV lower at the interface than in its middle. The values are less sure for that."]}, "run_times": ["structure search with the learned potential PET-MAD and D3 (120 atoms): 389 s on 16 vCPUs (AMD EPYC).", "r²SCAN+rVV10 potentials and edges of a bulk crystal in our DFT code (24 atoms): 10 s on 16 vCPUs (AMD EPYC).", "HSE06 band edges of a bulk crystal in our DFT code (24 atoms): 11 s on 60 vCPUs (AMD EPYC).", "r²SCAN+rVV10 relaxation of a slab in our DFT code, 7 runs (48 to 120 atoms): 55 to 700 s each on 16 vCPUs (AMD EPYC, Intel Xeon).", "r²SCAN+rVV10 single point of a slab in our DFT code, 7 runs (48 to 120 atoms): 64 to 1,065 s each on 16 vCPUs (AMD EPYC, Intel Xeon)."]}